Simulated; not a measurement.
{"formula": "Zr6ZnAl", "space_group": "P4/mmm", "property": "Bader charges", "method": {"name": "r²SCAN, with Bader's analysis of the density", "program": "our DFT code", "known_error": "In our tests on over 100 crystals, our DFT code's and VASP's mean charges of an element differed by 0.01 e in the median, and by about 0.3 e at most, in perchlorates, where our DFT code's match a calculation with all the electrons."}, "notes": ["A Bader charge is not an oxidation state: in a salt it's usually smaller, and in an alloy it also counts how the atoms share the space.", "Our own script averages the atoms' charges, and gives any maximum of the density on a bond between two like atoms of a non-metal or metalloid to those atoms.", "Electrons between the atoms, as in an electride, count as an atom's unless the density has a maximum there."], "structure": {"cell": {"a": 4.363, "c": 8.713}, "sites": [["Zr", "1a", 0, 0, 0], ["Zr", "1b", 0, 0, 0.5], ["Zr", "4i", 0, 0.5, 0.2493], ["Zn", "1c", 0.5, 0.5, 0], ["Al", "1d", 0.5, 0.5, 0.5]], "relaxed_in": "r²SCAN", "starting_structure": "a guess, made by putting other elements into a known structure and scaling its cell"}, "values": {"mean_charges_e": {"Zr": 0.44, "Zn": -1.36, "Al": -1.29}, "mean_basin_volumes_Å3": {"Zr": 19.8, "Zn": 22.9, "Al": 24.3}}, "ground_state": {"method": "r²SCAN", "program": "our DFT code", "energy_above_hull_meV_per_atom": 11, "magnetic_order": "none"}, "run_times": {"this_property": ["Our DFT code, r²SCAN single point with Bader charges (8 atoms, 512 k-points): 20 s on 4 vCPUs (AMD EPYC)."]}}